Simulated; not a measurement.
{"title": "Ordered monolayers of R–SH (R = phenyl) on bare Cu(110)", "method": "Plane-wave PAW DFT in VASP 6.6.1, at 0 K with no vibrations. rev-vdW-DF2 relaxed the structures, and r²SCAN+rVV10, optB88-vdW and BEEF-vdW are single points on those. The three vdW-DFs use VASP's recommended PAW datasets at 500 eV, and r²SCAN+rVV10 harder ones at 600 eV. The single points have real-space projectors, a dipole correction and on a metal a finer mesh of k-points than the relaxations. Smearing is Gaussian, of 0.15 eV on a metal and otherwise 0.03, and energies are extrapolated to none. At each density, rigid molecules with extended chains were packed from random starts, the learned potential PET-MAD-S with D3 relaxed and varied the best of those, and DFT relaxed the lowest few. The free molecule is the lowest of up to four conformers, with its chain extended.", "known_errors": "This kind of calculation missed our marks against measured monolayers, each of which was compared at its measured density, or else at the one with the lowest energy per molecule. For 33 layers the change of work function was off by 0.5 to 0.6 eV (69 to 87%, by the functional), mostly too negative, which is about as poor as guessing one value. Only 8 of those were measured from a clean face, and there rev-vdW-DF2 was off by 0.4 eV (56%). The tilts of 22 were off by 23° (109%), mostly too large. The thicknesses of 13 were off by 18%, and the densities of 18 by 19%, both mostly too small. The energies are unchecked. A second, harder search of 55 random layers found a packing over 0.1 eV lower for 3 of them, by up to 0.3 eV (16%). It moved their changes of work function, which depend strongly on the packing, by about 0.14 eV (12%) on average, and by up to 1.6 eV. Finer k-points moved 16 layers' energies by at most 0.02 eV (0.3% on average). The layer is a perfect crystal with at most three molecules in its cell, on a flat face. So small a cell can space the heads unevenly, which overstates a layer's crowding. A real layer has disordered chains, domains and pinholes, and may rebuild the face, as thiolates do on Cu, Ag and Au by binding adatoms. The search started from the stated form of the head, with acidic protons free to move, so another form may be lower. No barrier to forming the layer, or to its falling apart, was calculated. The energies leave out the entropy that a gas loses on binding, and any solvent, so they don't by themselves say which density forms. ", "face": {"name": "bare Cu(110)", "made": "The slab was cut from the bulk crystal, with 6 atomic layers. The lowest 2 are held at the bulk's places. It keeps the lattice constants of r²SCAN+rVV10, and was relaxed again in each layer's own cell.", "known_error": "This slab is thin: in single points with six more planes, two layers bound about 0.05 eV (2 to 5%) more weakly, and their changes of work function were up to 0.1 eV more negative, which is a third of the smaller."}, "molecule": {"formula": "C₆H₆S", "smiles": "Sc1ccccc1", "R": "phenyl"}, "equation": "R–SH → RS* + ½ H₂", "notation": "* marks what is on the face, and a negative energy is downhill from the clean face and the gas. A tilt is from the face's normal, and the thickness runs from the clean face's highest atom to each molecule's highest, both other than H, and is averaged over the cell's molecules. The change of work function is that of the vacuum level over the face, against that under the slab.", "layers": [{"molecules_per_nm²": 4.46, "area_per_molecule_Å²": 22.4, "molecules_in_the_cell": 2, "k_points": "4×10", "energy_of_the_equation_per_molecule_eV": {"rev-vdW-DF2": -1.69, "r²SCAN+rVV10": -1.94, "optB88-vdW": -1.83, "BEEF-vdW": -1.28}, "energy_per_area_in_rev-vdW-DF2_eV_per_nm²": -7.5, "change_of_work_function_eV": {"rev-vdW-DF2": -0.69, "r²SCAN+rVV10": -0.63, "optB88-vdW": -0.65, "BEEF-vdW": -0.49}, "work_function_of_the_clean_slab_eV": {"rev-vdW-DF2": 4.72, "r²SCAN+rVV10": 4.55, "optB88-vdW": 4.74, "BEEF-vdW": 4.65}, "tilt_of_each_tail_degrees": [18, 40], "thickness_Å": 5.7, "each_molecule's_bonds_to_the_face_Å": ["S–Cu 2.25, S–Cu 2.30", "S–Cu 2.26, S–Cu 2.26"], "packings_relaxed_with_the_potential": 67, "DFT's_other_packings_above_it_eV_per_molecule": [0.0, 0.06]}, {"molecules_per_nm²": 3.72, "area_per_molecule_Å²": 26.9, "molecules_in_the_cell": 1, "k_points": "7×9", "energy_of_the_equation_per_molecule_eV": {"rev-vdW-DF2": -1.83, "r²SCAN+rVV10": -2.16, "optB88-vdW": -1.94, "BEEF-vdW": -1.25}, "energy_per_area_in_rev-vdW-DF2_eV_per_nm²": -6.8, "change_of_work_function_eV": {"rev-vdW-DF2": -0.59, "r²SCAN+rVV10": -0.54, "optB88-vdW": -0.58, "BEEF-vdW": -0.43}, "work_function_of_the_clean_slab_eV": {"rev-vdW-DF2": 4.74, "r²SCAN+rVV10": 4.55, "optB88-vdW": 4.75, "BEEF-vdW": 4.66}, "tilt_of_each_tail_degrees": [59], "thickness_Å": 4.7, "each_molecule's_bonds_to_the_face_Å": ["S–Cu 2.25, S–Cu 2.27"], "packings_relaxed_with_the_potential": 51, "DFT's_other_packings_above_it_eV_per_molecule": [0.19]}, {"molecules_per_nm²": 3.19, "area_per_molecule_Å²": 31.4, "molecules_in_the_cell": 2, "k_points": "5×6", "energy_of_the_equation_per_molecule_eV": {"rev-vdW-DF2": -1.92, "r²SCAN+rVV10": -2.3, "optB88-vdW": -2.0, "BEEF-vdW": -1.26}, "energy_per_area_in_rev-vdW-DF2_eV_per_nm²": -6.1, "change_of_work_function_eV": {"rev-vdW-DF2": -0.57, "r²SCAN+rVV10": -0.53, "optB88-vdW": -0.57, "BEEF-vdW": -0.42}, "work_function_of_the_clean_slab_eV": {"rev-vdW-DF2": 4.72, "r²SCAN+rVV10": 4.55, "optB88-vdW": 4.75, "BEEF-vdW": 4.65}, "tilt_of_each_tail_degrees": [83, 46], "thickness_Å": 3.9, "each_molecule's_bonds_to_the_face_Å": ["S–Cu 2.26, S–Cu 2.27, C–Cu 2.32, C–Cu 2.34, C–Cu 2.38, C–Cu 2.41", "S–Cu 2.27, S–Cu 2.27"], "packings_relaxed_with_the_potential": 60, "DFT's_other_packings_above_it_eV_per_molecule": [0.03, 0.07], "doubts": ["Some of these results are doubtful; see the notes after them."], "notes_on_the_results": {"doubts": ["A ring has leant over, and binds the metal through its own carbons, so its values are unlike an upright layer's, which in BEEF-vdW is often the lower."]}}], "between_the_densities": {"molecules_per_nm²_with_the_lowest_energy_per_molecule": {"rev-vdW-DF2": 3.19, "r²SCAN+rVV10": 3.19, "optB88-vdW": 3.19, "BEEF-vdW": 4.46}, "one_density_is_within_0.05_eV_of_the_lowest_in_every_method": true, "energy_of_each_added_molecule_eV": {"from 3.19 to 3.72 per nm²": {"rev-vdW-DF2": -1.2, "r²SCAN+rVV10": -1.3, "optB88-vdW": -1.6, "BEEF-vdW": -1.2}, "from 3.72 to 4.46 per nm²": {"rev-vdW-DF2": -1.0, "r²SCAN+rVV10": -0.8, "optB88-vdW": -1.3, "BEEF-vdW": -1.4}}, "note": "An added molecule's energy is a small difference between two layers, which magnifies their errors several times."}, "structure_of_one_layer": {"molecules_per_nm²": 4.46, "cell_Å": [[-7.552, 7.121, 0.0], [-2.518, -3.56, 0.0], [0.0, 0.0, 30.0]], "atoms_Å": ["Cu -6.29 5.34 1.00 held", "Cu -7.55 3.56 2.26 held", "Cu -6.29 5.34 3.54", "Cu -7.55 3.56 4.86", "Cu -6.28 5.37 6.06", "Cu -2.51 -0.02 7.40", "Cu -3.78 1.78 1.00 held", "Cu -5.04 0.00 2.26 held", "Cu -3.77 1.78 3.55", "Cu -5.03 0.01 4.86", "Cu -3.78 1.82 6.12", "Cu -7.60 3.55 7.48", "Cu -6.29 1.78 1.00 held", "Cu -5.04 3.56 2.26 held", "Cu -6.29 1.78 3.55", "Cu -5.03 3.57 4.84", "Cu -6.28 1.79 6.14", "Cu -0.01 -0.02 7.29", "Cu -3.78 -1.78 1.00 held", "Cu -2.52 0.00 2.26 held", "Cu -3.78 -1.77 3.56", "Cu -2.52 0.00 4.86", "Cu -3.78 -1.79 6.14", "Cu -5.03 3.58 7.40", "Cu -1.26 -1.78 1.00 held", "Cu 0.00 0.00 2.26 held", "Cu -1.26 -1.78 3.55", "Cu -0.01 0.00 4.80", "Cu -1.27 -1.79 6.14", "Cu -5.05 -0.01 7.43", "S -8.75 1.12 8.95", "C -8.62 0.43 10.59", "C -7.38 0.14 11.17", "C -7.33 -0.29 12.50", "C -8.50 -0.44 13.24", "C -9.74 -0.15 12.66", "C -9.80 0.29 11.34", "H -6.46 0.26 10.58", "H -6.36 -0.50 12.95", "H -8.45 -0.78 14.28", "H -10.66 -0.27 13.23", "H -10.76 0.52 10.88", "S -3.76 0.52 9.20", "C -3.61 -0.71 10.48", "C -3.81 -0.27 11.80", "C -3.66 -1.16 12.87", "C -3.33 -2.50 12.63", "C -3.14 -2.94 11.32", "C -3.26 -2.05 10.26", "H -4.07 0.77 11.98", "H -3.81 -0.81 13.89", "H -3.24 -3.20 13.46", "H -2.89 -3.99 11.12", "H -3.10 -2.39 9.23"]}, "run_times": ["rev-vdW-DF2 relaxation of a molecule in VASP, with the learned potential PET-MAD-S choosing the steps (13 atoms): 258 s on 32 vCPUs (AMD EPYC).", "single points of a molecule in VASP, in rev-vdW-DF2, optB88-vdW, BEEF-vdW (13 atoms): 193 s on 32 vCPUs (AMD EPYC).", "single points of a molecule in VASP, in r²SCAN+rVV10 (13 atoms): 223 s on 32 vCPUs (AMD EPYC).", "rev-vdW-DF2 relaxation of a molecule in VASP, with the learned potential PET-MAD-S choosing the steps (2 atoms): 160 s on 8 vCPUs (AMD EPYC).", "single points of a molecule in VASP, in rev-vdW-DF2, optB88-vdW, BEEF-vdW (2 atoms): 206 s on 8 vCPUs (AMD EPYC).", "single points of a molecule in VASP, in r²SCAN+rVV10 (2 atoms): 183 s on 8 vCPUs (AMD EPYC).", "search over packings with the learned potential PET-MAD-S and D3, 2 runs (54 to 66 atoms): 229 to 293 s each on 32 vCPUs (AMD EPYC, Intel Xeon).", "rev-vdW-DF2 relaxation in VASP, with the learned potential PET-MAD-S choosing the steps, 6 runs (54 to 66 atoms): 787 to 3,604 s each on 32 vCPUs (AMD EPYC, Intel Xeon).", "rev-vdW-DF2 relaxation in VASP, with the learned potential PET-MAD-S choosing the steps, 10 runs (18 to 42 atoms): 363 to 2,060 s each on 16 vCPUs (AMD EPYC, Intel Xeon).", "single points in VASP, in rev-vdW-DF2, optB88-vdW, BEEF-vdW, 4 runs (54 to 66 atoms): 2,086 to 3,259 s each on 32 vCPUs (AMD EPYC).", "single points in VASP, in rev-vdW-DF2, optB88-vdW, BEEF-vdW, 6 runs (18 to 42 atoms): 882 to 3,798 s each on 16 vCPUs (AMD EPYC, Intel Xeon).", "single points in VASP, in r²SCAN+rVV10, 6 runs (18 to 66 atoms): 894 to 3,680 s each on 32 vCPUs (AMD EPYC, Intel Xeon).", "single points in VASP, in rev-vdW-DF2, with spin, 2 runs (54 to 66 atoms): 302 to 598 s each on 32 vCPUs (AMD EPYC, Intel Xeon).", "search over packings with the learned potential PET-MAD-S and D3 (30 atoms): 127 s on 16 vCPUs (Intel Xeon).", "single points in VASP, in rev-vdW-DF2, with spin (30 atoms): 621 s on 16 vCPUs (AMD EPYC)."]}